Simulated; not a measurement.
{"subject": "Diffusion of Cl along the coincidence interface of Cu(111) with O-terminated α-quartz SiO2(0001)", "series": ["Solutes and the host's own atoms diffusing along the coincidence interface of Cu(111) with O-terminated α-quartz SiO2(0001), in which the moving element changes", "Diffusion of Cl along interfaces of Cu (fcc), in which the liner or cap changes"], "method": "Plane-wave PAW r²SCAN, at a cutoff of 540 eV, with no spin–orbit coupling, zero-point energy, tunnelling or entropy. The periodic cell has 138 sites and one defect, 8.8 Å from its images. Its size is fixed, as are the atoms at its second interface, 14.3 Å away through the Cu and 10.8 Å on the other side. The perfect crystal's cell has 108 sites, and meshes that are about as dense. A learned potential proposed the defect's forms and the hops between them, some of several atoms at once, from 4.5 Å into the Cu, where heights are negative, to 1.0 Å beyond the interface. The guest wasn't tried on the sites of the SiO2 or inside that, where it may lie lower. An optimiser of ours then relaxed on r²SCAN's forces the forms that might be lowest, and the forms and saddles of the lowest routes, aiming at 0.03 eV/Å, on 6 k-points and with a Gaussian smearing of 0.25 eV. Those runs had no spin. It passed by those of the host's hops that the potential, corrected by the case's DFT results, put about 0.3 eV or more under their route's top. For some lesser hop it found only a path that stays under the route's top, and no saddle. Hops in which atoms pass from site to site in a ring round the cell were left out. Each relaxed hop was traced from end to end, in steps that move no atom by more than about 1 Å, so a short one may have no points but its ends and its top. No frequencies were calculated. Each energy is a single point on 36 k-points, with a search for lower electronic states, extrapolated from a smearing of 0.15 eV. There the program solves a few k-points and interpolates to the rest, and the search's trials take a coarser mesh. The other methods are such single points on r²SCAN's deciding structures, on 36 k-points, scaled to their own volume of Cu: PBEsol (510 eV, lengths × 0.9964) and RPBE (510 eV, lengths × 1.0269). Lengths, charges and moments are r²SCAN's. A route is a chain of hops that carries Cl on without end, at least partly along the named direction, and its migration barrier is its highest point over that defect's lowest form. A guest and its vacancy or extra atom travel together, within about half the cell's width, so routes on which they part are left out. Each activation energy counts from the lowest state in its own cell, so where the interface binds the mover it can have a higher one than the crystal and still carry more. An activation energy adds the cost of forming that defect from the lowest state of Cl in the same cell, with the host's atoms taken from or given to the perfect crystal.", "known_errors": "In random cases without a gap, a second search, twice as hard and on another potential, changed the easiest direction's value by 0.03 eV on average (2% of the mean value), and by over 0.1 eV in 4 of 32, and the other direction's by 0.02 eV on average (1% of the mean value), and by over 0.1 eV in 3 of 32. In tests, mostly of metals' grain boundaries, a new search in a cell of about twice the area changed the easiest direction's value by 0.15 eV on average (8% of the mean value), and by over 0.1 eV in 7 of 12, and the other direction's by 0.13 eV on average (6% of the mean value), and by over 0.1 eV in 3 of 11. One ordered boundary or interface at 0 K isn't a real one, which is more disordered and has many routes.", "lab_check": "This sort missed its lab check, of activation energies along wires' interfaces. Differences between liners or caps were off by 0.39 eV, or 128% of their measured size. Real liners and caps are often amorphous, and ours are crystals.", "clean_interface": {"method": "r²SCAN", "surface_cells_of_wire_and_partner": [4, 1], "angle_between_their_shortest_lattice_vectors_deg": 0.0, "wire_strain_percent": 0, "partner_principal_strains_percent": [2.8, 2.8], "wire_thickness_A": 14.3, "partner_thickness_A": 10.9, "wire_atoms_in_a_full_layer": 12, "wire_atoms_added_at_the_interface": 3, "wires_outer_layers": [{"atoms": 3, "spacing_from_the_partners_first_layer_A": 0.12}, {"atoms": 12, "spacing_from_the_partners_first_layer_A": 2.1}], "pairs_across_the_interface": {"Cu-O": {"shortest_A": 1.81, "within_2.38_A": {"pairs_per_nm2": 18.1, "mean_A": 1.93}}, "Cu-Si": {"shortest_A": 2.73, "within_2.92_A": {"pairs_per_nm2": 9.0, "mean_A": 2.76}}}, "work_of_separation_J_m2": 4.25, "parted_face": "The faces keep the interface's own arrangement or number of atoms, so they aren't both perfect.", "work_of_adhesion_against_a_perfect_face_J_m2": 3.77, "work_of_parting_one_layer_within_the_wire_J_m2": 3.17, "bonds_that_the_partners_bare_face_formed_A": {"O-O": [1.61, 1.61, 1.61]}, "found_by": "learned potentials' searches over translations and the number of the wire's atoms, with the lowest forms relaxed in r²SCAN. The orientation and termination were chosen, and the interface was kept sharp."}, "doubts": ["Some of these results are doubtful; see the notes after them."], "in_the_perfect_crystal": [{"defect": "Cl on a site", "searched": {"PET-MAD": {"starts": 5, "forms": 1}, "r²SCAN": {"forms": 1}}, "forms": [{"form": "A", "Cl": {"neighbours_A": {"Cu": [2.6, 2.6, 2.61, 2.61, 2.61, 2.61, 2.61, 2.62, 2.62, 2.62, 2.62, 2.62]}, "next_atom_beyond_those_A": 3.58, "Voronoi_volume_A3": 12.6, "from_the_nearest_Cu_site_A": 0.01, "Bader_charge_e": -0.61}, "over_the_lowest_form_eV": {"r²SCAN": 0.0}}], "lowest_form_over_the_lowest_state_of_Cl_here_eV": {"r²SCAN": 0.0, "PBEsol": 0.0, "RPBE": 0.0}}, {"defect": "Cl in place of Cu, with one Cu vacancy", "searched": {"PET-MAD": {"starts": 20, "forms": 5, "paths": 17}, "r²SCAN": {"forms": 2, "paths": 1, "further_tops_looked_at": 3}}, "forms": [{"form": "A", "Cl": {"neighbours_A": {"Cu": [2.33, 2.33, 2.33, 2.33]}, "next_atom_beyond_those_A": 2.82, "Voronoi_volume_A3": 15.1, "from_the_nearest_Cu_site_A": 1.17, "Bader_charge_e": -0.59}, "emptiest_Cu_site_before_it_was_emptied": {"neighbours_A": {"Cu": [2.53, 2.53, 2.53, 2.53, 2.53, 2.53, 2.53, 2.53, 2.53, 2.53, 2.53, 2.53]}, "next_atom_beyond_those_A": 3.58, "Voronoi_volume_A3": 11.4}, "nearest_atom_to_that_site_now_A": 1.36, "Cl_to_that_A": 1.36, "over_the_lowest_form_eV": {"r²SCAN": 0.0}}, {"form": "B", "Cl": {"neighbours_A": {"Cu": [2.58, 2.58, 2.59, 2.59, 2.6, 2.6, 2.61, 2.62, 2.63, 2.63, 2.67, 2.68]}, "next_atom_beyond_those_A": 3.56, "Voronoi_volume_A3": 12.6, "from_the_nearest_Cu_site_A": 0.04, "Bader_charge_e": -0.61}, "emptiest_Cu_site_before_it_was_emptied": {"neighbours_A": {"Cu": [2.53, 2.53, 2.53, 2.53, 2.53, 2.53, 2.53, 2.53, 2.53, 2.53, 2.53, 2.53]}, "next_atom_beyond_those_A": 3.58, "Voronoi_volume_A3": 11.4}, "nearest_atom_to_that_site_now_A": 2.43, "Cl_to_that_A": 4.42, "over_the_lowest_form_eV": {"r²SCAN": 0.86}}], "lowest_form_over_the_lowest_state_of_Cl_here_eV": {"r²SCAN": 0.28, "PBEsol": 0.48, "RPBE": 0.24}, "main_hops": [{"hop": 1, "between_forms": ["A", "B"], "atoms_that_move_A": [["Cu", 2.44], ["Cl", 1.21]], "Cl_at_the_top": {"neighbours_A": {"Cu": [2.37, 2.4, 2.42, 2.52, 2.59, 2.71, 2.75, 2.82, 2.86, 2.86, 2.94]}, "next_atom_beyond_those_A": 3.04, "Voronoi_volume_A3": 13.3, "Bader_charge_e": -0.6}, "top_over_its_two_ends_eV": {"r²SCAN": [1.16, 0.3]}, "top_over_the_lowest_form_eV": {"r²SCAN": 1.16}}], "lowest_route_in_any_direction": {"hops_in_a_repeat": 7, "repeat_A": 2.53, "highest_hop": 1, "migration_barrier_eV": {"r²SCAN": 1.16, "PBEsol": 1.12, "RPBE": 1.01}}}, {"defect": "Cl as an interstitial, or on a site beside an interstitial Cu atom", "not_calculated": "The learned potential put this defect's forms, and any routes that it found, over 1 eV above another's."}], "at_the_interface": [{"defect": "Cl on a site", "searched": {"PET-MAD": {"starts": 25, "forms": 9}, "r²SCAN": {"forms": 2}}, "forms": [{"form": "A", "Cl": {"height_A": -0.32, "neighbours_A": {"Cu": [2.19, 2.37, 2.47, 2.59]}, "next_atom_beyond_those_A": 2.88, "Voronoi_volume_A3": 16.0, "from_the_nearest_Cu_site_A": 1.31, "Bader_charge_e": -0.57}, "over_the_lowest_form_eV": {"r²SCAN": 0.0}}, {"form": "B", "Cl": {"height_A": -0.3, "neighbours_A": {"Cu": [2.19, 2.42, 2.43, 2.56]}, "next_atom_beyond_those_A": 2.89, "Voronoi_volume_A3": 16.0, "from_the_nearest_Cu_site_A": 1.35, "Bader_charge_e": -0.57}, "over_the_lowest_form_eV": {"r²SCAN": 0.03}}], "lowest_form_over_the_lowest_state_of_Cl_here_eV": {"r²SCAN": 0.16, "PBEsol": 0.1, "RPBE": 0.2}}, {"defect": "Cl in place of Cu, with one Cu vacancy", "searched": {"PET-MAD": {"starts": 256, "forms": 193, "paths": 214}, "r²SCAN": {"forms": 14, "paths": 8, "further_tops_looked_at": 19}}, "forms": [{"form": "A", "Cl": {"height_A": -0.67, "neighbours_A": {"Cu": [2.33, 2.34]}, "next_atom_beyond_those_A": 2.62, "Voronoi_volume_A3": 17.6, "from_the_nearest_Cu_site_A": 1.41, "Bader_charge_e": -0.6}, "emptiest_Cu_site_before_it_was_emptied": {"height_A": -1.36, "neighbours_A": {"Cu": [2.43, 2.43, 2.44, 2.46, 2.48, 2.53, 2.53, 2.55, 2.55, 2.58]}, "next_atom_beyond_those_A": 3.12, "Voronoi_volume_A3": 12.8}, "nearest_atom_to_that_site_now_A": 1.43, "Cl_to_that_A": 1.43, "over_the_lowest_form_eV": {"r²SCAN": 0.0}}, {"form": "B", "Cl": {"height_A": -0.42, "neighbours_A": {"Cu": [2.19, 2.34, 2.5]}, "next_atom_beyond_those_A": 2.84, "Voronoi_volume_A3": 16.1, "from_the_nearest_Cu_site_A": 1.24, "Bader_charge_e": -0.52}, "emptiest_Cu_site_before_it_was_emptied": {"height_A": 0.73, "neighbours_A": {"O": [1.81, 1.82]}, "next_atom_beyond_those_A": 2.44, "Voronoi_volume_A3": 13.3}, "nearest_atom_to_that_site_now_A": 1.49, "Cl_to_that_A": 2.4, "over_the_lowest_form_eV": {"r²SCAN": 0.18}}, {"form": "C", "Cl": {"height_A": -0.43, "neighbours_A": {"Cu": [2.19, 2.35, 2.48]}, "next_atom_beyond_those_A": 2.87, "Voronoi_volume_A3": 16.1, "from_the_nearest_Cu_site_A": 1.2, "Bader_charge_e": -0.53}, "emptiest_Cu_site_before_it_was_emptied": {"height_A": 0.73, "neighbours_A": {"O": [1.81, 1.82]}, "next_atom_beyond_those_A": 2.44, "Voronoi_volume_A3": 13.3}, "nearest_atom_to_that_site_now_A": 1.46, "Cl_to_that_A": 2.33, "host_atoms_well_off_their_sites": 1, "over_the_lowest_form_eV": {"r²SCAN": 0.23}}, {"form": "D", "Cl": {"height_A": -0.47, "neighbours_A": {"Cu": [2.22, 2.37, 2.45, 2.63]}, "next_atom_beyond_those_A": 2.91, "Voronoi_volume_A3": 16.5, "from_the_nearest_Cu_site_A": 1.06, "Bader_charge_e": -0.56}, "emptiest_Cu_site_before_it_was_emptied": {"height_A": -1.12, "neighbours_A": {"O": [2.05]}, "next_atom_beyond_those_A": 2.52, "Voronoi_volume_A3": 11.9}, "nearest_atom_to_that_site_now_A": 2.42, "Cl_to_that_A": 3.03, "over_the_lowest_form_eV": {"r²SCAN": 0.96}}], "lowest_form_over_the_lowest_state_of_Cl_here_eV": {"r²SCAN": 0.0, "PBEsol": 0.0, "RPBE": 0.0}, "main_hops": [{"hop": 1, "between_forms": ["C", "B"], "atoms_that_move_A": [["Cl", 4.13], ["Cu", 2.05]], "Cl_at_the_top": {"height_A": -1.31, "neighbours_A": {"Cu": [2.27, 2.33, 2.37, 2.4, 2.68, 2.71], "O": [2.9, 2.96]}, "next_atom_beyond_those_A": 3.31, "Voronoi_volume_A3": 16.1, "Bader_charge_e": -0.6}, "top_over_its_two_ends_eV": {"r²SCAN": [1.22, 1.27]}, "top_over_the_lowest_form_eV": {"r²SCAN": 1.45}}, {"hop": 2, "between_forms": ["B", "D"], "atoms_that_move_A": [["Cu", 2.68], ["Cu", 1.65], ["O", 0.85]], "Cu_at_the_top": {"height_A": -1.33, "neighbours_A": {"Cu": [2.3, 2.37, 2.38, 2.6, 2.71], "Cl": [2.76], "O": [2.85]}, "next_atom_beyond_those_A": 3.08, "Voronoi_volume_A3": 16.0, "Bader_charge_e": 0.21}, "top_over_its_two_ends_eV": {"r²SCAN": [1.29, 0.51]}, "top_over_the_lowest_form_eV": {"r²SCAN": 1.47}}], "lowest_route_along_[-101]": {"hops_in_a_repeat": 8, "repeat_A": {"[-101]": 2.53, "[1-21]": 4.38}, "highest_hop": 2, "migration_barrier_eV": {"r²SCAN": 1.47, "PBEsol": 1.49, "RPBE": 1.27}}, "lowest_route_along_[1-21]": {"hops_in_a_repeat": 8, "repeat_A": {"[-101]": 2.53, "[1-21]": 4.38}, "highest_hop": 2, "migration_barrier_eV": {"r²SCAN": 1.47, "PBEsol": 1.49, "RPBE": 1.27}}}, {"defect": "Cl as an interstitial, or on a site beside an interstitial Cu atom", "searched": {"PET-MAD": {"starts": 214, "forms": 71, "paths": 215}, "r²SCAN": {"forms": 16, "paths": 9, "further_tops_looked_at": 15}}, "forms": [{"form": "A", "Cl": {"height_A": 0.23, "neighbours_A": {"Cu": [2.2, 2.21]}, "next_atom_beyond_those_A": 2.5, "Voronoi_volume_A3": 13.8, "from_the_nearest_Cu_site_A": 1.99, "Bader_charge_e": -0.54}, "over_the_lowest_form_eV": {"r²SCAN": 0.0}}, {"form": "B", "Cl": {"height_A": 0.22, "neighbours_A": {"Cu": [2.18, 2.23, 2.42]}, "next_atom_beyond_those_A": 2.75, "Voronoi_volume_A3": 15.1, "from_the_nearest_Cu_site_A": 1.87, "Bader_charge_e": -0.52}, "Cu_atom_farthest_off_a_site": {"height_A": 0.64, "neighbours_A": {"O": [2.02, 2.25, 2.65], "Cu": [2.38, 2.39, 2.51, 2.6]}, "next_atom_beyond_those_A": 2.81, "Voronoi_volume_A3": 12.5, "from_the_nearest_Cu_site_A": 2.21}, "Cl_to_that_A": 4.92, "host_atoms_well_off_their_sites": 4, "over_the_lowest_form_eV": {"r²SCAN": 1.21}}, {"form": "C", "Cl": {"height_A": -0.66, "neighbours_A": {"Cu": [2.26, 2.29, 2.37, 2.51, 2.8], "O": [2.69]}, "next_atom_beyond_those_A": 2.9, "Voronoi_volume_A3": 14.1, "from_the_nearest_Cu_site_A": 0.88, "Bader_charge_e": -0.52}, "Cu_atom_farthest_off_a_site": {"height_A": 0.6, "neighbours_A": {"O": [1.91, 2.28], "Cl": [2.29], "Cu": [2.43, 2.52, 2.56]}, "next_atom_beyond_those_A": 2.73, "Voronoi_volume_A3": 11.7, "from_the_nearest_Cu_site_A": 2.3}, "Cl_to_that_A": 2.29, "host_atoms_well_off_their_sites": 2, "over_the_lowest_form_eV": {"r²SCAN": 1.47}}], "lowest_form_over_the_lowest_state_of_Cl_here_eV": {"r²SCAN": 0.39, "PBEsol": 0.23, "RPBE": 0.44}, "main_hops": [{"hop": 1, "between_forms": ["B", "C"], "atoms_that_move_A": [["Cl", 2.97], ["O", 1.56], ["O", 1.29], ["O", 0.82]], "Cl_at_the_top": {"height_A": -1.1, "neighbours_A": {"Cu": [2.26, 2.3]}, "next_atom_beyond_those_A": 2.58, "Voronoi_volume_A3": 14.4, "Bader_charge_e": -0.54}, "top_over_its_two_ends_eV": {"r²SCAN": [0.7, 0.45]}, "top_over_the_lowest_form_eV": {"r²SCAN": 1.91}}], "lowest_route_along_[-101]": {"hops_in_a_repeat": 6, "repeat_A": {"[-101]": 2.53, "[1-21]": 4.38}, "highest_hop": 1, "migration_barrier_eV": {"r²SCAN": 1.91, "PBEsol": 1.9, "RPBE": 1.77}}, "lowest_route_along_[1-21]": {"hops_in_a_repeat": 6, "repeat_A": {"[-101]": 2.53, "[1-21]": 4.38}, "highest_hop": 1, "migration_barrier_eV": {"r²SCAN": 1.91, "PBEsol": 1.9, "RPBE": 1.77}}}], "result": {"in the perfect crystal": {"carried_in_r²SCAN_by": "Cl in place of Cu, with one Cu vacancy", "activation_energy_eV": {"r²SCAN": 1.44, "PBEsol": 1.6, "RPBE": 1.25}}, "along [-101]": {"carried_in_r²SCAN_by": "Cl in place of Cu, with one Cu vacancy", "activation_energy_eV": {"r²SCAN": 1.47, "PBEsol": 1.49, "RPBE": 1.27}}, "along [1-21]": {"carried_in_r²SCAN_by": "Cl in place of Cu, with one Cu vacancy", "activation_energy_eV": {"r²SCAN": 1.47, "PBEsol": 1.49, "RPBE": 1.27}}, "segregation_energy_eV_negative_if_bound": {"r²SCAN": -2.38, "PBEsol": -2.07, "RPBE": -2.02}, "easiest_top_over_the_lowest_state_in_the_perfect_crystal_eV": {"r²SCAN": -0.91, "PBEsol": -0.58, "RPBE": -0.75}, "easiest_direction_less_the_perfect_crystal_eV": {"r²SCAN": 0.03, "PBEsol": -0.11, "RPBE": 0.02}, "agreement": "In PBEsol the activation energy is lower along the interface. In r²SCAN and RPBE the difference is within 0.05 eV of zero. They span 0.14 eV, or 127% of the largest.", "with_the_segregation_energy_counted": {"about": "That difference plus the segregation energy is the change in the activation energy of the flux of Cl, while it's dilute and in equilibrium with the perfect crystal. A strongly bound one soon fills its sites, and then gains less.", "easiest_direction_less_the_perfect_crystal_eV": {"r²SCAN": -2.35, "PBEsol": -2.18, "RPBE": -2.0}, "agreement": "The methods agree on the sign. In r²SCAN, PBEsol and RPBE that flux has a lower activation energy along the interface. They span 0.35 eV, or 15% of the largest."}, "log10_rates": {"about": "The common logarithm of (kT/h) exp(−E/kT), per second, with that activation energy as E. The prefactor is assumed, and entropies and correlation are left out, so it may be off by a few powers of ten.", "at_100_C": {"easiest direction": {"r²SCAN": -7.0, "PBEsol": -7.2, "RPBE": -4.3, "spread": 2.9}, "perfect crystal": {"r²SCAN": -6.6, "PBEsol": -8.7, "RPBE": -4.0, "spread": 4.7}}, "at_400_C": {"easiest direction": {"r²SCAN": 2.1, "PBEsol": 2.0, "RPBE": 3.6, "spread": 1.6}, "perfect crystal": {"r²SCAN": 2.4, "PBEsol": 1.2, "RPBE": 3.8, "spread": 2.6}}}}, "structures": {"of": "Cl in place of Cu, with one Cu vacancy, at the interface, relaxed in r²SCAN", "cell_A": [[7.585, 4.3792, 0.0], [-7.585, 4.3792, 0.0], [0.9284, 1.6236, 25.1475]], "interface_at_z_A": 12.57, "symbols": "Si Si Si O O O O O O Cu Cu Cu Cu Cu Cu Cu Cu Cu Cu Cu Cu O O O O O O Si Si Si O O O O O O Si Si Si O O O O O O Si Si Si O O O O O O Si Si Si O O O O O O Cu Cu Cu Cu Cu Cu Cu Cu Cu Cu Cu Cu Cu Cu Cu Cu Cu Cu Cu Cu Cu Cu Cu Cu Cu Cu Cu Cu Cu Cu Cu Cu Cu Cu Cu Cu Cu Cu Cu Cu Cu Cu Cu Cu Cu Cu Cu Cu Cu Cu Cu Cu Cu Cu Cu Cu Cu Cu Cu Cu Cu Cu Cu Cu Cu Cu Cu Cu Cu Cu Cu Cu Cu Cl", "lowest_form_A": [[4.91, 5.27, 21.64], [2.38, 0.89, 21.64], [7.44, 0.89, 21.64], [4.43, 3.96, 22.44], [1.9, 8.34, 22.44], [6.96, -0.42, 22.44], [2.57, 2.06, 22.78], [7.63, 2.06, 22.78], [5.1, 6.44, 22.78], [5.28, -0.58, 23.81], [3.96, 1.52, 24.16], [1.36, 1.56, 24.25], [7.8, -0.66, 24.17], [6.41, 1.56, 24.25], [2.75, 3.8, 23.81], [1.43, 5.9, 24.16], [7.81, 3.8, 23.81], [5.28, 3.72, 24.17], [3.88, 5.94, 24.25], [2.75, 8.1, 24.17], [6.49, 5.9, 24.16], [2.62, 4.1, 13.5], [7.68, 4.19, 13.33], [5.12, -0.23, 13.34], [4.57, 2.31, 13.37], [2.03, 6.64, 13.37], [7.07, -2.03, 13.5], [4.9, 1.04, 14.33], [2.38, 5.42, 14.39], [7.43, 5.41, 14.37], [3.73, 5.84, 15.2], [1.18, 1.36, 15.22], [6.24, 1.37, 15.18], [3.72, 0.7, 15.38], [1.2, 5.13, 15.45], [6.23, 4.99, 15.38], [4.88, 5.33, 16.21], [2.37, 0.93, 16.23], [7.4, 0.98, 16.24], [4.42, 3.96, 16.93], [1.96, 8.3, 16.95], [7.0, -0.4, 16.97], [2.57, 2.11, 17.3], [7.58, 2.17, 17.3], [5.15, 6.5, 17.28], [3.5, 3.21, 18.04], [0.98, 7.6, 18.04], [6.05, -1.15, 18.04], [2.55, 4.3, 18.75], [7.63, 4.34, 18.73], [5.08, -0.07, 18.73], [4.46, 2.48, 19.1], [1.9, 6.84, 19.11], [6.98, -1.88, 19.13], [4.92, 1.11, 19.83], [2.39, 5.48, 19.84], [7.45, 5.5, 19.84], [3.82, 5.75, 20.54], [1.29, 1.38, 20.56], [6.35, 1.37, 20.54], [3.81, 0.66, 20.91], [1.29, 5.03, 20.93], [6.34, 5.03, 20.91], [5.53, -2.98, 1.01], [4.26, -0.81, 1.0], [1.76, -0.8, 1.08], [0.51, 1.42, 1.02], [6.81, -0.8, 1.08], [3.01, 1.41, 1.01], [1.74, 3.57, 0.99], [0.48, 5.78, 1.01], [5.56, 1.42, 1.02], [4.28, 3.58, 1.08], [3.04, 5.8, 1.03], [6.79, 3.57, 0.99], [6.8, 5.05, 3.08], [5.53, -1.52, 3.1], [3.02, 7.24, 3.12], [1.75, 0.68, 3.09], [0.49, 2.86, 3.11], [4.28, 0.68, 3.08], [3.0, 2.87, 3.1], [1.75, 5.05, 3.08], [6.8, 0.68, 3.09], [5.55, 2.87, 3.12], [4.28, 5.06, 3.11], [0.48, 7.24, 3.1], [0.48, 8.7, 5.15], [6.79, -2.25, 5.16], [4.28, 6.51, 5.19], [3.01, -0.05, 5.16], [1.74, 2.13, 5.16], [5.53, -0.05, 5.15], [4.27, 2.15, 5.16], [3.01, 4.33, 5.18], [0.48, 4.33, 5.15], [6.81, 2.14, 5.17], [5.54, 4.33, 5.19], [1.75, 6.51, 5.16], [1.74, 7.97, 7.21], [0.48, 1.4, 7.2], [5.53, 5.79, 7.29], [4.27, -0.77, 7.25], [3.0, 1.42, 7.24], [6.79, -0.78, 7.2], [5.53, 1.42, 7.2], [4.27, 3.61, 7.25], [1.73, 3.6, 7.23], [0.48, 5.78, 7.24], [6.81, 3.6, 7.25], [3.01, 5.78, 7.25], [3.01, 7.24, 9.29], [1.7, 0.66, 9.25], [6.81, 5.05, 9.33], [5.52, -1.49, 9.33], [4.27, 0.71, 9.31], [0.43, 2.85, 9.24], [6.75, 0.66, 9.25], [3.02, 2.89, 9.32], [1.77, 5.07, 9.32], [0.5, 7.24, 9.32], [4.27, 5.06, 9.38], [2.94, -0.01, 11.21], [0.46, 8.69, 11.4], [6.82, -2.2, 11.43], [5.49, -0.05, 11.4], [1.69, 2.11, 11.21], [0.43, 4.32, 11.21], [6.79, 2.08, 11.21], [4.26, 2.14, 11.41], [2.88, 4.25, 11.47], [1.71, 6.53, 11.42], [5.53, 2.89, 9.28], [6.12, 3.26, 13.18], [3.57, 7.6, 13.2], [1.04, 3.24, 13.33], [4.85, 5.42, 11.9]], "top_of_the_easiest_route_A": [[4.91, 5.27, 21.64], [2.38, 0.89, 21.64], [7.44, 0.89, 21.64], [4.43, 3.96, 22.44], [1.9, 8.34, 22.44], [6.96, -0.42, 22.44], [2.57, 2.06, 22.78], [7.63, 2.06, 22.78], [5.1, 6.44, 22.78], [5.28, -0.58, 23.81], [3.96, 1.52, 24.16], [1.36, 1.56, 24.25], [7.8, -0.66, 24.17], [6.41, 1.56, 24.25], [2.75, 3.8, 23.81], [1.43, 5.9, 24.16], [7.81, 3.8, 23.81], [5.28, 3.72, 24.17], [3.88, 5.94, 24.25], [2.75, 8.1, 24.17], [6.49, 5.9, 24.16], [2.46, 4.47, 13.29], [7.58, 4.39, 13.31], [4.88, -0.01, 13.27], [4.5, 2.51, 13.58], [1.81, 6.98, 13.92], [7.04, -1.84, 13.66], [4.89, 1.16, 14.4], [2.32, 5.58, 14.48], [7.43, 5.56, 14.44], [3.75, 5.74, 15.24], [1.26, 1.4, 15.21], [6.33, 1.37, 15.11], [3.79, 0.75, 15.53], [1.24, 4.96, 15.54], [6.3, 5.07, 15.49], [4.9, 5.3, 16.28], [2.38, 0.96, 16.28], [7.42, 0.93, 16.24], [4.49, 3.91, 16.98], [1.95, 8.34, 16.98], [6.91, -0.42, 16.97], [2.54, 2.14, 17.37], [7.6, 2.15, 17.29], [5.08, 6.48, 17.37], [3.51, 3.22, 18.07], [0.96, 7.6, 18.04], [6.0, -1.16, 18.07], [2.57, 4.35, 18.74], [7.6, 4.34, 18.72], [5.05, -0.07, 18.77], [4.43, 2.49, 19.17], [1.88, 6.87, 19.14], [6.98, -1.88, 19.15], [4.92, 1.11, 19.86], [2.39, 5.51, 19.85], [7.45, 5.5, 19.84], [3.82, 5.77, 20.56], [1.3, 1.37, 20.54], [6.36, 1.37, 20.54], [3.82, 0.65, 20.95], [1.29, 5.02, 20.93], [6.34, 5.03, 20.92], [5.55, -2.98, 1.01], [4.28, -0.82, 0.99], [1.76, -0.8, 1.07], [0.52, 1.42, 1.02], [6.82, -0.8, 1.07], [3.02, 1.4, 1.01], [1.74, 3.56, 0.99], [0.49, 5.78, 1.01], [5.58, 1.42, 1.02], [4.29, 3.57, 1.07], [3.05, 5.8, 1.02], [6.8, 3.56, 0.99], [6.82, 5.05, 3.07], [5.56, -1.52, 3.08], [3.04, 7.24, 3.1], [1.77, 0.67, 3.09], [0.52, 2.86, 3.11], [4.3, 0.66, 3.08], [3.02, 2.85, 3.08], [1.77, 5.05, 3.07], [6.83, 0.68, 3.08], [5.56, 2.86, 3.11], [4.3, 5.05, 3.08], [0.49, 7.24, 3.09], [0.5, 8.7, 5.15], [6.83, -2.25, 5.15], [4.32, 6.51, 5.14], [3.04, -0.05, 5.16], [1.78, 2.12, 5.17], [5.58, -0.06, 5.14], [4.29, 2.12, 5.15], [3.04, 4.31, 5.13], [0.52, 4.33, 5.16], [6.83, 2.13, 5.16], [5.56, 4.32, 5.15], [1.76, 6.51, 5.13], [1.75, 7.99, 7.19], [0.53, 1.4, 7.23], [5.58, 5.79, 7.23], [4.35, -0.77, 7.18], [3.04, 1.4, 7.29], [6.86, -0.79, 7.21], [5.56, 1.4, 7.22], [4.3, 3.57, 7.18], [1.79, 3.58, 7.23], [0.5, 5.8, 7.24], [6.84, 3.59, 7.23], [3.04, 5.77, 7.13], [3.09, 7.22, 9.07], [1.8, 0.62, 9.39], [6.86, 5.08, 9.28], [5.58, -1.49, 9.31], [4.26, 0.66, 9.42], [0.52, 2.85, 9.28], [6.78, 0.67, 9.28], [5.55, 2.84, 9.24], [3.07, 2.88, 9.36], [1.8, 5.09, 9.25], [0.59, 7.25, 9.37], [4.27, 5.05, 9.18], [3.23, -0.78, 13.48], [0.4, 8.8, 11.41], [6.86, -2.1, 11.48], [5.56, 0.04, 11.44], [1.75, 2.17, 11.29], [0.48, 4.42, 11.18], [6.81, 2.17, 11.24], [4.25, 2.2, 11.52], [2.96, 4.41, 11.38], [2.49, 7.68, 11.24], [5.51, 4.29, 11.14], [6.08, 3.36, 13.32], [0.97, 3.46, 13.35], [4.6, 6.12, 12.08]]}, "notes_on_the_results": {"doubts": ["For Cl as an interstitial, or on a site beside an interstitial Cu atom, at the interface: its highest hop along [-101] moves 4 atoms at once, by 6.6 Å in all, in a cell only 8.8 Å wide, so its barrier may depend on that width.", "For Cl as an interstitial, or on a site beside an interstitial Cu atom, at the interface: its highest hop along [1-21] moves 4 atoms at once, by 6.6 Å in all, in a cell only 8.8 Å wide, so its barrier may depend on that width."]}, "run_times": ["search for forms and paths on the learned potential PET-MAD, 30 runs (107 to 139 atoms): 1 to 2,142 s each on 8 vCPUs (AMD EPYC, AMD EPYC 9755, Intel Xeon).", "search for forms and paths on the learned potential PET-MAD, 4 runs (137 to 139 atoms): 57 to 4,335 s each on 16 vCPUs (AMD EPYC, AMD EPYC 9755, Intel Xeon).", "force constants on the learned potential PET-MAD, from which DFT's optimiser starts, 19 runs (137 to 139 atoms): 37 to 224 s each on 8 vCPUs (AMD EPYC, AMD EPYC 9755, Intel Xeon).", "r²SCAN relaxations of forms, paths and saddles in the DFT code, 27 runs (137 to 139 atoms): 13 to 251 s each on one H100.", "r²SCAN single point, with a search for lower electronic states, in the DFT code, 16 runs (107 to 139 atoms): 37 to 93 s each on one H100.", "PBEsol stresses of the perfect crystal, for its lattice, in the DFT code (1 atoms): 4 s on 16 vCPUs (AMD EPYC).", "PBEsol single point, with a search for lower electronic states, in the DFT code, 9 runs (107 to 139 atoms): 23 to 36 s each on one H100.", "RPBE stresses of the perfect crystal, for its lattice, in the DFT code (1 atoms): 5 s on 16 vCPUs (AMD EPYC).", "RPBE single point, with a search for lower electronic states, in the DFT code, 9 runs (107 to 139 atoms): 24 to 42 s each on one H100.", "r²SCAN single point, with a search for lower electronic states, in the DFT code (138 atoms): 46 s on one H200.", "PBEsol single point, with a search for lower electronic states, in the DFT code (138 atoms): 27 s on one H200.", "RPBE single point, with a search for lower electronic states, in the DFT code (138 atoms): 26 s on one H200.", "r²SCAN relaxations of forms, paths and saddles in the DFT code, 5 runs (107 to 108 atoms): 189 to 759 s each on 8 vCPUs (AMD EPYC 9755).", "PBEsol single point, with a search for lower electronic states, in the DFT code, 2 runs (108 atoms): 281 to 436 s each on 16 vCPUs (AMD EPYC, AMD EPYC 9755).", "RPBE single point, with a search for lower electronic states, in the DFT code, 2 runs (108 atoms): 298 to 357 s each on 16 vCPUs (AMD EPYC).", "r²SCAN single point, with a search for lower electronic states, in the DFT code (108 atoms): 441 s on 16 vCPUs (AMD EPYC)."]}